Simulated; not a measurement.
{"formula": "Y6CuZn5", "space_group": "Cmmm", "property": "plasma frequency and Fermi velocity", "method": {"name": "r²SCAN", "program": "The DFT code and BoltzTraP2 26.3.1", "known_error": "In our tests on 28 metals, its plasma frequencies missed the measured ones by 13% in the median and were mostly too high, most of all in the magnets Fe and FeSn, at 1.7 and 2.6 times the measured."}, "notes": ["BoltzTraP2 interpolated the bands from 6182 irreducible k-points. The sums over the Fermi surface are at 300 K, without spin–orbit coupling. The plasma frequency is Drude's, unscreened. All electrons are taken to have one mean free path λ, which isn't calculated. Correlations that make electrons heavier are left out."], "values": {"plasma_frequency_eV": 3.69, "rms_fermi_velocity_1e5_m_per_s": 3.7, "resistivity_times_mean_free_path_1e-16_ohm_m2": 14.3, "lowest_plasma_frequency_eV": 3.49, "highest_plasma_frequency_eV": 3.86, "resistivity_times_mean_free_path_along_best_axis_1e-16_ohm_m2": 13.3, "resistivity_times_mean_free_path_along_worst_axis_1e-16_ohm_m2": 15.5}, "structure": {"cell": {"a": 5.016, "b": 15.048, "c": 7.105}, "sites": [["Y", "4k", 0, 0, 0.2457], ["Y", "8n", 0, 0.3353, 0.2478], ["Cu", "2b", 0.5, 0, 0], ["Zn", "2c", 0.5, 0, 0.5], ["Zn", "4i", 0, 0.1696, 0], ["Zn", "4j", 0, 0.1681, 0.5]], "relaxed_in": "r²SCAN", "starting_structure": "a guess, made by putting other elements into a known structure and scaling its cell"}, "ground_state": {"method": "r²SCAN", "program": "dft", "energy_above_hull_meV_per_atom": 8, "magnetic_order": "none"}, "notes_on_the_results": {"notes": ["The plasma frequency is 3.86 eV along c, 3.72 along a and 3.49 along b, with a root mean square of 3.69. On their own k-mesh, these sums have 0.85 states per eV and atom at the Fermi level.", "The resistivity times λ is 13.3 × 10⁻¹⁶ Ω m² along c, 14.2 along a and 15.5 along b, with a harmonic mean of 14.3."]}, "run_times": {"this_property": ["r²SCAN single point with band energies, 15 runs (12 atoms, 162 k-points): from 13 s (bands at 60 k-points) to 76 s (bands at 910 k-points) on 16 vCPUs (Intel Xeon), summing to 10 min.", "BoltzTraP2, band interpolation and Boltzmann transport, 5 runs (12 atoms): from 3 s (9 bands, 60 irreducible k-points) to 28 s (10 bands, 2,290 irreducible k-points) on 4 vCPUs (AMD EPYC), summing to 44 s.", "BoltzTraP2, band interpolation and Boltzmann transport (12 atoms, 10 bands, 6,182 irreducible k-points): 1.9 min on 32 vCPUs (AMD EPYC).", "Together these used 3.7 vCPU-hours."]}}